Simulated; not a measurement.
{"step": "CHCCHCC* → CCCHCC* + H*", "face": "ScSi(010)", "method": "r²SCAN+rVV10 single points in two plane-wave PAW programs, our DFT code and VASP 6.6.1 (at 600 eV, mostly on its GW or hard potentials, with real-space projectors and from a rough start in RPBE), on a saddle and the minima on its two sides, as rev-vdW-DF2 made them from a learned potential's path. They share the slab of 64 atoms, the k-mesh and the smearing. Both values are without spin, so that they can be compared. rev-vdW-DF2 found no moment at the saddle, though r²SCAN may have a lower, magnetic state. The minima needn't be the lowest states of the reactants and products, and a star marks what is adsorbed. This tests the programs, and says nothing of the functional's own error.", "bonded": {"before": "C to 2 Sc; C to 1 Sc (×2); C to 2 Sc and 1 Si (×2)", "top": "C to 2 Sc (×2); C to 1 Sc (×2); C to 2 Sc and 1 Si; H to 2 Sc", "after": "C to 2 Sc (×2); C to 1 Sc (×2); C to 2 Sc and 1 Si; H to 2 Sc and 1 Si"}, "top_above_the_minimum_before_it_eV": {"our DFT code": 0.994, "VASP": 0.99, "difference": "0.004 eV, 0.4% of their mean size"}, "top_above_the_minimum_after_it_eV": {"our DFT code": 0.198, "VASP": 0.194, "difference": "0.004 eV, 2.0% of their mean size"}, "run_times": ["r²SCAN+rVV10 single point on a slab in our DFT code, with a search for lower electronic states, 3 runs (71 atoms): 124 to 291 s each on 16 vCPUs (AMD EPYC, Intel Xeon)."]}